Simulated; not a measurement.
{"material": "Fm-3m ZrN(100) on P-4m2 CdZnTe₂(001) [zincblende (100)]", "family": "metals on semiconductors and insulators", "design": {"substrate": "CdZnTe2", "film": "ZrN", "fit": 1}, "method": "One abrupt interface between two stoichiometric slabs in vacuum, at 0 K, with the film strained to the substrate. Indices are on the axes of each space group's standard setting. Each crystal was relaxed beforehand in r²SCAN+rVV10 in VASP. The learned potential PET-MAD ranked its faces and endings, and with D3 chose the arrangement, and but for magnetic metals and some other magnets set the film's thinning and inner displacements and each slab's far face, which DFT holds as they are. r²SCAN+rVV10 in our DFT code (PAW, 480 eV, dipole correction) relaxed up to 6 Å on each side of the interface, and the same atoms of each slab alone, for up to three pairs of endings. The values are those of the pair with the highest work of separation less the cost of its two cuts, which is the potential's less what the bare slabs gain in DFT. Band edges are those of the unstrained bulk crystals in HSE06, plus any spin–orbit shift from r²SCAN in VASP, lined up by the atoms' potentials in each slab's middle, and followed to the interface along any field there.", "check_against_measurements": {"summary": "The barriers were compared with published measurements on 249 pairs, whatever face was measured and with a pair's two barriers related by its measured gap, and were 0.45 eV off for electrons and 0.53 for holes (root mean square), with the largest misses on wide gaps. Their differences between two substrates under one metal beat predicting none, though for electrons only narrowly without the gaps of over 5 eV, but those between two metals on one substrate didn't: they were 0.44 eV off against 0.38, though 70% of those measured at 0.2 eV or more had the right sign. The works were compared with those of 62 pairs, mostly from liquid drops on ceramics or glass and then raised by 28% (the median by which the solid metals' calculated surface energies exceed their liquids' measured surface tensions), and were 0.76 J/m² too high on average, most of all on nitrides, SiC and diamond, and their differences were worse than predicting none (1.04 against 0.54 J/m²). The dipole is unchecked. Where two metals' barriers were calculated to differ by 0.65 eV or more, the measured difference was typically a third of that, so a ranking of metals is the calculation's, and may not hold in real contacts. The 25 electron barriers that were calculated at 0.6 eV or less, with 1.5 eV or more for holes, were 0.5 eV too low on average. About a fifth of the library was added after this comparison: most of its magnets, ordered alloys and semimetals, every crystal of over 24 atoms, and those with Pr, Nd or a noble gas. Eleven electron barriers with those metals, seven of them Cr's, were then 0.77 eV off, or 0.43 without Cr on BN, which was 2.2 eV too low. Three more were stopped unfinished.", "properties": {"electron barrier": {"bar": "missed, with an error in a change of substrate of 0.63 eV, against a bar of 0.40 and 1.31 for predicting no change", "least_change_taken_as_resolved": "0.65 eV"}, "hole barrier": {"bar": "missed, with an error in a change of substrate of 0.80 eV, against a bar of 0.40 and 1.71 for predicting no change", "least_change_taken_as_resolved": "0.8 eV"}}, "failed": {"a barrier's change between two metals on one substrate": "an error of 0.44 eV, against a bar of 0.40 and 0.38 for predicting no change", "work of separation": "an error in a change of 1.04 J/m², against a bar of 0.45 and 0.54 for predicting no change"}}, "warnings": ["Under this face, CdZnTe₂'s ordered cell has planes with unlike shares of Cd and Zn, where a random alloy's are alike. So its bare levels and the values belong to this ordering and ending, and needn't be the alloy's.", "CdZnTe₂ is a small ordered cell, which stands for a crystal whose mixed atoms are usually disordered. Its gap and band edges may differ from a random one's by a few tenths of an eV.", "Nothing tests how far the two crystals would react in time, or whether this interface could be grown. Other faces, endings or oxygen contents can give very different values."], "caution": "Some of these results are doubtful; see the notes after them.", "substrate": {"formula": "CdZnTe2", "space_group": "P-4m2", "lattice_lengths_A": [4.431, 4.431, 6.381], "face": "(001)", "cells_in_the_ending": 2, "outer_planes_before_relaxing": "Zn, Te₂ at 1.5 Å", "on_the_relaxed_bare_face": "each element's outermost atom lies at a depth of 0.0 Å for Te, 0.0 Å for Zn and 1.8 Å for Cd", "hse06_gap_eV": 1.53, "r2scan_rvv10_gap_without_spin_orbit_coupling_eV": 1.36, "spin_orbit_coupling_included": true, "bare_ionisation_energy_eV": 5.19, "bare_electron_affinity_eV": 3.66}, "film": {"formula": "ZrN", "space_group": "Fm-3m", "lattice_lengths_A": [4.58, 4.58, 4.58], "face": "(100)", "cells_in_the_ending": 1, "outer_planes_before_relaxing": "ZrN, ZrN at 2.3 Å", "on_the_relaxed_bare_face": "each element's outermost atom lies at a depth of 0.0 Å for N and 0.2 Å for Zr", "note": "The lattice lengths are the unstrained crystal's, and the bare levels the strained film's.", "bare_work_function_eV": 2.16}, "fit": "4 cells of ZrN(100) on 2 of CdZnTe₂(001), with [01-1] along [110], in 39.3 Å² and 80 atoms; the film is strained by −3.3% and −3.3% in the plane and +1.2% along its normal", "values": {"electron_barrier_eV": -0.03, "hole_barrier_eV": 1.56, "work_of_separation_J_per_m2": 0.99, "shortest_distance_across_A": 2.06, "interface_dipole_eV": -1.47}, "standard_errors": {"electron_barrier_eV": 0.2, "hole_barrier_eV": 0.2, "interface_dipole_eV": 0.2}, "definitions": {"electron_barrier_eV": "The substrate's conduction edge less the Fermi level.", "hole_barrier_eV": "The Fermi level less the substrate's valence edge.", "work_of_separation_J_per_m2": "The energy to part the interface into two relaxed slabs, with the film still strained.", "shortest_distance_across_A": "The shortest distance between an atom of the substrate and one of the film.", "interface_dipole_eV": "How far joining raises the film's levels against the substrate's, from where a common vacuum level puts them.", "standard_errors": "Rough allowances for tied endings, a field in a slab, charge in r²SCAN's bands or a semimetal's gap on the k-mesh. They aren't statistical, and leave out the method's own error."}, "search": ["the learned potential PET-MAD, with D3's dispersion, relaxed 32 placings, and has a work of separation of 1.06 J/m² for this one", "CdZnTe₂(001) is made neutral by a partly filled outer plane, and ends, before relaxing and in 2 cells of its face, in Zn, Te₂ at 1.5 Å", "ZrN ends, before relaxing and in one cell of its face, in ZrN, ZrN at 2.3 Å", "CdZnTe₂'s indices are on its ordered cell's axes, and its (001) is the (100) face of its parent zincblende"], "other_endings": [], "bonding": "shortest distance across 2.06 Å (N–Zn, the film's atom first); contacts within 1.17 times their covalent radii and 0.7 Å of both atoms' shortest: N–Zn 2.5 per nm² at 2.06 Å, Zr–Te 5.1 per nm² at 3.10 Å", "structure": {"cell_A": [[4.431, 4.431, 0.0], [-4.431, 4.431, 0.0], [0.0, 0.0, 51.2]], "symbols": "Zn Te Te Cd Cd Te Te Zn Zn Te Te Cd Cd Te Te Zn Zn Te Te Cd Cd Te Te Zn Zn Te Te Cd Cd Te Te Zn Zr N Zr N Zr N Zr N Zr N Zr N Zr N Zr N Zr N Zr N Zr N Zr N Zr N Zr N Zr N Zr N Zr N Zr N Zr N Zr N Zr N Zr N Zr N Zr N", "substrate_atoms": 32, "positions_from_the_learned_potential_A": [[2.22, 2.22, 6.88], [2.22, 4.67, 6.89], [-2.21, 4.21, 6.89], [-4.42, 4.43, 8.67], [0.01, 4.43, 8.67], [-0.01, 6.64, 10.41], [0.01, 2.21, 10.41], [2.22, 2.22, 11.86], [2.22, 6.65, 11.86], [2.22, 4.43, 13.32], [-2.22, 4.43, 13.32], [0.0, 0.0, 15.05], [0.0, 4.43, 15.05], [0.0, 6.65, 16.78], [0.0, 2.22, 16.78], [2.22, 2.22, 18.24], [2.22, 6.65, 18.24], [2.22, 4.43, 19.7], [-2.22, 4.43, 19.7], [0.0, 0.0, 21.43], [0.0, 4.43, 21.43], [0.0, 6.65, 23.16], [0.0, 2.22, 23.16], [2.22, 2.22, 24.62], [2.22, 6.65, 24.62], [2.22, 4.43, 26.1], [-2.21, 4.43, 26.1], [0.01, 8.85, 27.79], [0.0, 4.42, 27.79], [-0.19, 6.64, 29.54], [0.19, 2.21, 29.54], [2.21, 6.64, 30.41], [-2.22, 6.64, 44.08], [2.22, 4.43, 44.32], [-0.0, 2.21, 41.87], [-2.22, 6.64, 41.9], [-2.21, 6.64, 39.57], [-2.21, 4.43, 39.57], [0.0, 2.21, 37.25], [-2.21, 6.64, 37.25], [-2.22, 6.64, 34.96], [-0.0, 2.21, 34.91], [0.02, 2.21, 32.63], [-2.21, 6.64, 32.61], [-0.0, 8.86, 44.08], [0.0, 2.21, 44.32], [2.21, 4.43, 41.87], [-0.0, 8.86, 41.9], [0.0, 8.86, 39.57], [0.0, 6.64, 39.57], [2.22, 4.43, 37.25], [0.0, 8.86, 37.25], [-0.0, 8.86, 34.95], [2.21, 4.43, 34.92], [2.21, 4.4, 32.73], [-0.0, 8.86, 32.61], [-0.0, 4.43, 44.08], [0.0, 6.64, 44.32], [-2.22, 4.43, 41.87], [-0.0, 4.43, 41.9], [0.0, 4.43, 39.57], [0.0, 2.21, 39.57], [-2.21, 4.43, 37.25], [0.0, 4.43, 37.25], [-0.0, 4.43, 34.95], [-2.22, 4.43, 34.92], [-2.22, 4.46, 32.73], [0.0, 4.43, 32.61], [2.21, 6.64, 44.08], [-2.22, 4.43, 44.32], [-0.0, 6.64, 41.87], [2.22, 6.64, 41.9], [2.22, 6.64, 39.57], [2.22, 4.43, 39.57], [0.0, 6.64, 37.25], [2.22, 6.64, 37.25], [2.21, 6.64, 34.94], [0.0, 6.64, 34.91], [-0.02, 6.64, 32.62], [2.21, 6.64, 32.5]], "relaxed_positions_A": [[2.22, 2.22, 6.88], [2.22, 4.67, 6.89], [-2.21, 4.21, 6.89], [-4.42, 4.43, 8.67], [0.01, 4.43, 8.67], [-0.01, 6.64, 10.41], [0.01, 2.21, 10.41], [2.22, 2.22, 11.86], [2.22, 6.65, 11.86], [2.22, 4.43, 13.32], [-2.22, 4.43, 13.32], [0.0, 0.0, 15.05], [0.0, 4.43, 15.05], [0.0, 6.65, 16.78], [0.0, 2.22, 16.78], [2.22, 2.22, 18.24], [2.22, 6.65, 18.24], [2.22, 4.43, 19.7], [-2.22, 4.43, 19.7], [0.0, 0.0, 21.43], [0.0, 4.43, 21.43], [0.0, 6.65, 23.16], [0.0, 2.22, 23.16], [2.22, 2.22, 24.62], [2.22, 6.65, 24.62], [2.21, 4.44, 26.09], [-2.22, 4.43, 26.09], [0.0, 8.86, 27.81], [-0.0, 4.43, 27.81], [-0.19, 6.64, 29.53], [0.19, 2.21, 29.53], [2.21, 6.64, 30.42], [-2.22, 6.64, 44.07], [2.21, 4.43, 44.3], [-0.0, 2.21, 41.85], [-2.22, 6.64, 41.89], [-2.22, 6.64, 39.55], [-2.22, 4.43, 39.55], [-0.0, 2.21, 37.24], [-2.22, 6.64, 37.24], [-2.22, 6.64, 34.95], [-0.0, 2.21, 34.89], [0.02, 2.21, 32.63], [-2.22, 6.64, 32.62], [-0.0, 8.86, 44.07], [-0.0, 2.21, 44.3], [2.21, 4.43, 41.85], [-0.0, 8.86, 41.89], [-0.0, 8.86, 39.55], [-0.0, 6.64, 39.55], [2.21, 4.43, 37.24], [-0.0, 8.86, 37.24], [-0.0, 8.86, 34.95], [2.21, 4.43, 34.88], [2.21, 4.4, 32.68], [-0.0, 8.86, 32.62], [-0.0, 4.43, 44.07], [-0.0, 6.64, 44.3], [-2.22, 4.43, 41.85], [-0.0, 4.43, 41.89], [-0.0, 4.43, 39.55], [-0.0, 2.21, 39.55], [-2.22, 4.43, 37.24], [-0.0, 4.43, 37.24], [-0.0, 4.43, 34.95], [-2.22, 4.43, 34.88], [-2.22, 4.45, 32.68], [-0.0, 4.43, 32.62], [2.21, 6.64, 44.07], [-2.22, 4.43, 44.3], [-0.0, 6.64, 41.85], [2.21, 6.64, 41.89], [2.21, 6.64, 39.55], [2.21, 4.43, 39.55], [-0.0, 6.64, 37.24], [2.21, 6.64, 37.24], [2.21, 6.64, 34.89], [-0.0, 6.64, 34.89], [-0.02, 6.64, 32.63], [2.21, 6.64, 32.48]], "largest_force_eV_per_A": 0.025}, "notes_on_the_results": {"known_limit": "Against measurements of liquid metals on crystals with a gap, this method's works of separation did worse than predicting no change. They are those of ideal, clean faces, and can be many times the measured ones, above all on diamond, SiC and nitrides. ", "warnings": ["CdZnTe₂'s bare levels, and so the dipole, are those of its partly filled plane, and may be far from a real surface's. So may the line-up, where the crystals hardly bond.", "The Fermi level has reached r²SCAN's own conduction band, whose carriers hold it back, so the barriers are less sure. The edges are read just behind the relaxed atoms.", "A negative barrier's size isn't reliable, since the edges were corrected after the charge had settled, and the k-mesh misses the band's extremum. It means that there is little or no barrier, and that the other is about the gap.", "Alone, the slab of CdZnTe₂ has rearranged, moving an atom of Zn by 1.4 Å. Its bare levels are that slab's, and the work is measured against it."]}, "run_times": ["structure search with the learned potential PET-MAD and D3 (80 atoms): 86 s on 16 vCPUs (Intel Xeon).", "r²SCAN+rVV10 potentials and edges of a bulk crystal in our DFT code (4 atoms): 5 s on 16 vCPUs (AMD EPYC).", "HSE06 band edges of a bulk crystal in our DFT code (4 atoms): 8 s on 16 vCPUs (AMD EPYC).", "r²SCAN+rVV10 relaxation of a slab in our DFT code, 3 runs (32 to 80 atoms): 33 to 677 s each on 16 vCPUs (Intel Xeon).", "r²SCAN+rVV10 single point of a slab in our DFT code, 3 runs (32 to 80 atoms): 28 to 347 s each on 16 vCPUs (Intel Xeon)."]}